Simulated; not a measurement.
{"material": "amorphous Si₅₁Sr₂₃Sc₂₀Ti₆ oxynitride with 14% N", "family": "silicate, aluminate and oxynitride glasses", "design": {"Al": 0, "Mg": 0, "Sr": 23, "La": 0, "Y": 0, "Sc": 20, "Ta": 0, "Ti": 6, "nitrogen": 14}, "nominal_atomic_percent": {"Si": 19.92, "Sr": 8.98, "Sc": 7.81, "Ti": 2.34, "O": 52.42, "N": 8.53}, "method": "One small cell of this glass, which a learned potential quenched from the melt. r²SCAN in the DFT code relaxed the atoms without spin, in a cell whose volume the potential had set, and HSE06 was run on the result. A gap lies between a cell's highest filled and lowest empty levels at Γ, so tail and defect states count. The formation energy is from the elements' crystals and O₂ and N₂ molecules, with no correction. The quench is many orders of magnitude faster than any real melt's, and the glass has no hydrogen or pores, so a deposited film may be denser or lighter. This composition may crystallise, unmix or lose nitrogen when it is really melted.", "check_against_measurements": "None of these values has been checked against measurements.", "atoms_in_the_cell": {"N": 7, "O": 43, "Sc": 7, "Si": 16, "Sr": 7, "Ti": 2}, "shows_crystalline_order": false, "formation_energy_ev_per_atom": -2.939, "r2scan_gap_ev": 3.909, "hse06_gap_ev": 5.079, "relaxation": {"converged": true, "steps": 10, "energy_change_ev": -0.194, "largest_force_left_ev_per_angstrom": 0.063}, "structure_from_the_learned_potential": {"cubic_cell_side_angstrom": 10.433, "positions_angstrom": {"N": [[3.196, 2.439, 2.288], [10.424, 8.832, 3.586], [4.308, 7.294, 2.776], [4.028, 1.276, 4.802], [3.679, 4.714, 3.93], [6.57, 0.818, 6.001], [1.379, 6.094, 5.98]], "O": [[4.85, 1.171, 8.115], [7.934, 3.67, 9.648], [0.642, 7.177, 0.235], [6.517, 5.61, 8.462], [6.416, 0.988, 3.514], [5.767, 3.636, 2.603], [9.463, 4.63, 6.227], [10.377, 3.588, 10.415], [2.457, 10.222, 9.598], [6.816, 1.021, 0.617], [9.385, 1.854, 5.909], [0.427, 10.014, 0.99], [0.46, 3.119, 7.71], [8.127, 9.179, 4.932], [5.348, 9.458, 10.128], [1.639, 0.642, 3.701], [6.191, 6.376, 1.091], [1.057, 3.314, 5.14], [6.18, 5.855, 4.237], [3.871, 4.996, 1.347], [3.776, 10.179, 2.466], [4.088, 8.784, 7.255], [7.413, 8.466, 8.476], [10.12, 6.522, 8.112], [2.157, 7.344, 8.413], [5.257, 3.623, 9.734], [8.6, 7.102, 3.083], [8.888, 1.585, 2.952], [0.214, 9.019, 8.949], [3.438, 3.905, 6.747], [1.152, 9.635, 6.016], [8.101, 8.721, 0.55], [3.964, 7.081, 10.338], [6.637, 3.039, 7.529], [4.087, 6.712, 5.55], [2.638, 8.696, 4.259], [7.508, 0.703, 8.515], [5.226, 9.245, 4.444], [9.287, 7.164, 5.72], [8.774, 5.927, 0.27], [0.177, 1.122, 9.253], [8.498, 3.97, 1.83], [2.277, 2.744, 9.501]], "Sc": [[2.573, 7.889, 6.353], [7.353, 5.61, 2.55], [7.223, 2.189, 2.069], [9.891, 8.302, 1.508], [3.767, 8.715, 9.166], [7.337, 7.012, 9.813], [8.228, 0.759, 4.572]], "Si": [[0.875, 10.21, 9.916], [1.238, 9.61, 4.376], [4.026, 8.854, 3.384], [4.564, 6.17, 4.115], [6.528, 4.022, 8.868], [8.925, 4.339, 0.277], [0.713, 2.681, 9.256], [10.233, 3.181, 6.209], [0.683, 7.416, 9.092], [3.22, 1.124, 3.333], [4.111, 3.831, 2.505], [9.135, 8.043, 4.325], [10.218, 6.072, 6.509], [6.342, 1.367, 7.583], [5.485, 0.447, 4.764], [4.56, 6.502, 1.258]], "Sr": [[3.36, 4.919, 9.087], [0.506, 2.612, 2.55], [4.274, 1.424, 0.062], [9.181, 9.895, 7.266], [6.24, 7.796, 6.416], [2.752, 1.32, 7.064], [5.591, 3.48, 5.342]], "Ti": [[7.065, 9.952, 10.001], [2.433, 4.63, 5.472]]}}, "structure_relaxed_by_dft": {"cubic_cell_side_angstrom": 10.433, "positions_angstrom": {"N": [[3.159, 2.474, 2.323], [0.034, 8.84, 3.576], [4.286, 7.317, 2.753], [4.058, 1.317, 4.828], [3.729, 4.737, 3.966], [6.568, 0.658, 6.101], [1.445, 6.022, 6.027]], "O": [[4.848, 1.114, 8.198], [7.871, 3.601, 9.699], [0.618, 7.199, 0.218], [6.526, 5.571, 8.475], [6.471, 1.104, 3.629], [5.757, 3.621, 2.575], [9.456, 4.624, 6.238], [10.346, 3.633, 10.367], [2.443, 10.252, 9.589], [6.707, 0.982, 0.686], [9.338, 1.857, 5.894], [0.432, 10.062, 1.001], [0.447, 3.098, 7.694], [8.168, 9.14, 4.932], [5.39, 9.334, 10.139], [1.653, 0.657, 3.734], [6.157, 6.378, 1.074], [1.035, 3.279, 5.143], [6.213, 5.886, 4.136], [3.851, 5.004, 1.357], [3.775, 10.232, 2.472], [4.062, 8.834, 7.271], [7.42, 8.465, 8.455], [10.126, 6.537, 8.101], [2.139, 7.415, 8.399], [5.201, 3.615, 9.717], [8.657, 7.118, 3.047], [8.898, 1.484, 2.908], [0.184, 9.048, 8.954], [3.449, 3.866, 6.718], [1.164, 9.619, 6.024], [8.146, 8.732, 0.537], [3.931, 7.052, 10.305], [6.602, 2.996, 7.544], [4.191, 6.801, 5.536], [2.688, 8.742, 4.292], [7.5, 0.715, 8.612], [5.264, 9.3, 4.384], [9.383, 7.136, 5.673], [8.689, 5.913, 0.309], [0.147, 1.146, 9.301], [8.51, 3.94, 1.834], [2.242, 2.772, 9.528]], "Sc": [[2.609, 7.878, 6.344], [7.393, 5.663, 2.46], [7.223, 2.176, 2.079], [9.892, 8.318, 1.482], [3.738, 8.73, 9.183], [7.29, 7.022, 9.756], [8.272, 0.713, 4.544]], "Si": [[0.864, 10.226, 9.915], [1.263, 9.614, 4.389], [4.043, 8.883, 3.361], [4.599, 6.21, 4.097], [6.494, 3.989, 8.881], [8.88, 4.326, 0.276], [0.691, 2.692, 9.24], [10.208, 3.166, 6.201], [0.667, 7.45, 9.078], [3.227, 1.161, 3.369], [4.113, 3.854, 2.523], [9.19, 8.032, 4.307], [10.264, 6.049, 6.508], [6.331, 1.316, 7.643], [5.503, 0.476, 4.811], [4.527, 6.508, 1.237]], "Sr": [[3.329, 4.926, 9.044], [0.501, 2.375, 2.313], [4.248, 1.458, 0.092], [9.122, 9.913, 7.301], [6.238, 8.005, 6.374], [2.796, 1.253, 7.072], [5.621, 3.524, 5.361]], "Ti": [[7.049, 9.95, 10.06], [2.425, 4.548, 5.441]]}}, "run_times": ["a learned potential's quench at 7 K/ps in LAMMPS, 4 melts to a run, 4 runs (400 to 402 atoms): 3,044 to 3,076 s each on 4 vCPUs (AMD EPYC).", "a learned potential's quench of 6 small cells in LAMMPS (82 atoms): 365 s on 4 vCPUs (AMD EPYC).", "r²SCAN relaxation, 6 runs (77 to 82 atoms): 50 to 161 s each on 16 vCPUs (Intel Xeon).", "r²SCAN single point, 6 runs (77 to 82 atoms): 8 to 12 s each on 16 vCPUs (Intel Xeon).", "HSE06 single point, 6 runs (77 to 82 atoms): 19 to 36 s each on 16 vCPUs (AMD EPYC, Intel Xeon)."]}